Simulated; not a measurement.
{"formula": "TeS", "space_group": "P1", "property": "Seebeck coefficient against doping and temperature", "of": {"carriers": "holes"}, "method": {"name": "Boltzmann equation at a constant relaxation time, on HSE06's bands with spin–orbit coupling, as our own script fitted them to its levels and r²SCAN's", "program": "The DFT code and BoltzTraP2 26.3.1", "known_error": "In our tests on 16 doped crystals with gaps under 1 eV in r²SCAN, it missed 66 measured coefficients by 20 μV/K in the median, and nine in ten by under 70. Our checks add no k-points between the lines that a note describes, so a value can occasionally be off by several times what they show, above all where many bands cross near an edge, as in a supercell."}, "notes": ["Each mass is that of one parabolic band with as many holes and the same conductivity or Seebeck coefficient.", "The values without an axis are for grains of all orientations side by side. In so low a symmetry the axes are the conductivity's principal ones, which are found anew at each doping and temperature.", "While one sign of carrier conducts, the coefficient depends on how the relaxation time changes with energy, and not on its length. The second set of values has scattering in proportion to the density of states, which in doped crystals missed measurements by more, nearly always falling short, and sometimes had the wrong sign.", "Doping only moves the Fermi level in the static crystal's bands, which is crude at 10²¹ per cm³. Phonon drag and polarons are left out, and whether the crystal can be so doped or so heated isn't calculated.", "The remaining notes are on the crystal's structure and ground state.", "Without spin–orbit coupling, a narrow gap in r²SCAN+rVV10 of a compound of Sb, Te, Hg or Tl can be too wide as well as too narrow.", "With spin–orbit coupling a gap in r²SCAN+rVV10 is usually too narrow, so it needn't be nearer the real one than the gap without."], "structure": {"cell": {"a": 4.274, "b": 4.384, "c": 10.332, "alpha": 89.4, "beta": 89.12, "gamma": 62.41}, "sites": [["Te", "1a", 0, 0, 0], ["Te", "1a", 0.0013, 1.0016, 0.524], ["Te", "1a", 0.7335, 0.7283, 0.3352], ["S", "1a", 0.5356, 0.1928, 0.1678], ["S", "1a", 0.5262, 0.2045, 0.6948], ["S", "1a", 0.725, 0.8136, 0.8319]], "relaxed_in": "r²SCAN+rVV10", "starting_structure": "a guess, made by putting other elements into another crystal's structure, and relaxing or resizing it with learned potentials"}, "values": {"net_doping_per_cm3": [1e+18, 1e+19, 1e+20, 1e+21], "seebeck_coefficient_microvolt_per_K": {"300 K": [469, 279, 141, 53], "600 K": [613, 417, 237, 93], "900 K": [683, 486, 294, 124]}, "seebeck_coefficient_with_scattering_by_density_of_states_microvolt_per_K": {"300 K": [385, 192, 42, 24], "600 K": [495, 299, 125, 43], "900 K": [572, 376, 190, 62]}, "seebeck_coefficient_by_axis_microvolt_per_K": {"best conducting": {"300 K": [458, 267, 127, 49], "600 K": [594, 398, 220, 87], "900 K": [668, 470, 280, 116]}, "second": {"300 K": [503, 315, 171, 49], "600 K": [645, 448, 258, 90], "900 K": [696, 499, 303, 121]}, "third": {"300 K": [500, 312, 174, 72], "600 K": [661, 464, 280, 118], "900 K": [725, 529, 334, 150]}}, "conductivity_over_relaxation_time_1e18_per_ohm_m_s": {"300 K": [0.076, 0.76, 7.1, 53], "600 K": [0.066, 0.65, 6.2, 49], "900 K": [0.056, 0.56, 5.4, 45]}, "conductivity_over_relaxation_time_by_axis_1e18_per_ohm_m_s": {"best conducting": {"300 K": [0.17, 1.7, 15, 90], "600 K": [0.13, 1.3, 12, 84], "900 K": [0.1, 1.0, 9.7, 75]}, "second": {"300 K": [0.038, 0.39, 4.6, 43], "600 K": [0.045, 0.45, 4.6, 39], "900 K": [0.042, 0.42, 4.2, 35]}, "third": {"300 K": [0.018, 0.19, 2.1, 25], "600 K": [0.022, 0.22, 2.3, 25], "900 K": [0.023, 0.23, 2.4, 24]}}, "undoped_seebeck_coefficient_microvolt_per_K": {"600 K": 428, "900 K": 309}, "undoped_seebeck_coefficient_with_scattering_by_density_of_states_microvolt_per_K": {"600 K": null, "900 K": 24}, "undoped_seebeck_coefficient_by_axis_microvolt_per_K": {"best conducting": {"600 K": 824, "900 K": 596}, "second": {"600 K": 127, "900 K": 107}, "third": {"600 K": -194, "900 K": -50}}, "undoped_conductivity_over_relaxation_time_1e18_per_ohm_m_s": {"600 K": 1.5e-05, "900 K": 0.0021}, "undoped_conductivity_over_relaxation_time_by_axis_1e18_per_ohm_m_s": {"best conducting": {"600 K": 2.3e-05, "900 K": 0.0031}, "second": {"600 K": 1.2e-05, "900 K": 0.002}, "third": {"600 K": 8.6e-06, "900 K": 0.0014}}, "undoped_carriers_of_each_sign_per_cm3": {"600 K": 140000000000000.0, "900 K": 2.5e+16}, "fermi_level_below_the_valence_band_top_eV": {"300 K": [-0.07, 0.0, 0.09, 0.25], "600 K": [-0.21, -0.09, 0.04, 0.24], "900 K": [-0.39, -0.22, -0.03, 0.21]}, "conductivity_mass_in_electron_masses": {"300 K": [0.37, 0.37, 0.4, 0.53], "600 K": [0.43, 0.43, 0.45, 0.57], "900 K": [0.5, 0.51, 0.52, 0.63]}, "seebeck_mass_in_electron_masses": {"300 K": [0.83, 0.86, 1.2, 1.8], "600 K": [1.3, 1.3, 1.4, 1.7], "900 K": [1.5, 1.5, 1.5, 1.6]}, "highest_power_factor_over_relaxation_time_1e10_W_per_m_K2_s": {"300 K": 18, "600 K": 49, "900 K": 73}, "doping_at_that_power_factor_per_cm3": {"300 K": 3e+20, "600 K": 5e+20, "900 K": 6e+20}, "seebeck_coefficient_at_that_power_factor_microvolt_per_K": {"300 K": 91, "600 K": 135, "900 K": 161}, "with_a_coefficient_of_at_least_100_microvolt_per_K": {"highest_power_factor_over_relaxation_time_1e10_W_per_m_K2_s": {"300 K": 18}, "doping_at_that_power_factor_per_cm3": {"300 K": 3e+20}, "seebeck_coefficient_at_that_power_factor_microvolt_per_K": {"300 K": 100}}, "gap_of_these_bands_eV": 1.33}, "ground_state": {"method": "r²SCAN+rVV10", "program": "dft", "energy_above_hull_meV_per_atom": 38, "magnetic_order": "none"}, "notes_on_the_results": {"notes": ["The bands are r²SCAN's, corrected by a fit to HSE06's own levels at 58 k-points. Near the edges the fit misses a point that is left out of it by about 6 meV, on average.", "The bands have a gap of 1.33 eV.", "Within 0.3 eV of their top, the valence bands have maxima at a point near k = (−0.38, 0.16, 0.14) (2 valleys, in one spin–orbit branch), at a point near k = (0.39, 0.58, 0.08) (2 valleys, in one spin–orbit branch, 0.07 eV lower), at a point near k = (0.25, −0.33, 0.19) (2 valleys, in one spin–orbit branch, 0.11 eV lower) and at the zone-boundary point k = (0, 0.5, 0) (one valley, in one spin–orbit branch, 0.25 eV lower). Here k is in the reciprocal axes of the conventional cell. Valleys with a barrier of under 15 meV between them count as one. Where the coupling parts the spins, a valley that is named for a point may lie beside it. Where two bands cross, the interpolation can make the crossing look like a valley.", "The sums count the calculated bands' states within 1.2 eV of the band edges, with BoltzTraP2's limit on the Fermi function's argument (fd._FD_XMAX) set to 60. For the second set, our script finds the mean squared velocity at each energy in bins of 0.005 meV, on up to eight randomly shifted k-meshes.", "BoltzTraP2 interpolated the bands from 4,756 k-points that symmetry leaves distinct, and misses further points near the edges by about 2 meV. The crystal's lattice planes lie up to 10.3 Å apart, so each k-point near a band edge was put on a line of 16 across the zone, at right angles to those planes. As a check, the sums were repeated with lines of half as many, and with a Fourier series that is smoother from one line to the next, each time with other random shifts. That changes the given tables of Seebeck coefficients and conductivities by 3% or less, with a coefficient's size taken as at least 86 μV/K and at most 500. Any that it changes by over 5%, or doesn't give, is null, as is an axis's coefficient wherever its conductivity is. So is any mass or power factor that rests on one, or itself changes by over 10%, or whose best doping isn't settled.", "The undoped values hang on the gap, and the coefficient above all on the assumption that electrons and holes have the same relaxation time. At 600 and 900 K they hold only for a perfect crystal, since a real one's defects can outnumber so few carriers. At 300 K so few carriers cross the gap that they aren't given.", "The highest power factor is sought among the dopings of 10¹⁷ to 10²¹ per cm³ that give the coefficient the carriers' own sign, and leave the Fermi level within 0.5 eV of the gap. At 300 K its coefficient is under 100 μV/K in size, so the carriers' own conduction of heat would leave a poor thermoelectric."]}, "run_times": {"this_property": ["r²SCAN single point, 2 runs (6 atoms): 5 s (50 k-points) and 14 s (252 k-points) on 4 vCPUs (AMD EPYC).", "r²SCAN single point with band energies, 5 runs (6 atoms, 50 k-points): from 7 s (bands at 15 k-points) to 16 s (bands at 171 k-points) on 4 vCPUs (AMD EPYC), summing to 46 s.", "r²SCAN+SOC single point with band energies, 7 runs (6 atoms, 50 k-points): from 9 s (bands at 20 k-points) to 28 s (bands at 135 k-points) on 16 vCPUs (AMD EPYC), summing to 2.4 min.", "Gaussian-process model of a hybrid's correction to the bands, 3 runs: 3 s each on 4 vCPUs (AMD EPYC), summing to 9 s.", "HSE06+SOC single point with band energies, 2 runs (6 atoms, 50 k-points, light settings): 1.7 min (bands at 14 k-points) and 2.4 min (bands at 18 k-points) on 16 vCPUs (AMD EPYC).", "r²SCAN+SOC single point with band energies, 22 runs (6 atoms, 50 k-points): from 23 s (bands at 187 k-points) to 2.4 min (bands at 186 k-points) on 16 vCPUs (Intel Xeon), summing to 28 min.", "BoltzTraP2, band interpolation and Boltzmann transport, 2 runs (6 atoms, 14 bands, 4,756 irreducible k-points): 4.5 to 5.7 min each on 16 vCPUs.", "BoltzTraP2, band interpolation and Boltzmann transport (6 atoms, 14 bands, 2,380 irreducible k-points): 96 s on 4 vCPUs (AMD EPYC).", "BoltzTraP2, band interpolation and search for valleys (6 atoms, 14 bands, 658 irreducible k-points): 10 s on 4 vCPUs (AMD EPYC).", "Together these used 12 vCPU-hours."]}}